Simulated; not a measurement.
{"what": "One Ar atom of 25 eV hits α-cristobalite SiO₂(101) with 4.9 OCH₃ per nm², along the normal, as an ion from a plasma would", "aimed_at": "a point 0.1 Å from the highest Si atom", "series": "Other records change one of the energy, the projectile, the angle, the aim and the surface.", "method": "Born–Oppenheimer dynamics on r²SCAN forces from plane-wave PAW DFT in VASP, at a cutoff of 400 eV, with the PAW files O_GW_new, Si_GW, H_GW, C_GW_new and Ar_GW, the Γ point, Gaussian smearing of 0.08 eV and no dipole correction. Our script moved the atoms by velocity Verlet, with a varying time step. The slab was relaxed in r²SCAN, to forces of 0.04 eV/Å, and starts at rest, with no thermal or zero-point motion. The Ar arrives as a neutral atom with 25 eV far from the surface, and stands for an ion that has been neutralised on its way in. The atoms at the slab's back are on weak springs, with friction and a mass of at least 16 daltons, so that they take up the shock as a deep solid would. Atoms over 5.1 Å to the side of the first contact have a weaker friction, which takes up what would have spread sideways, unless the projectile has touched them or they're off their sites. Spin-polarised states are tried as atoms come loose. They're also tried every 70 steps while a bond is broken. If a trial's state is lower, and the atom or group that gains the moment is loose, that gets the difference back as motion, having been pulled back by too high a state. Otherwise the difference is lost. Whatever comes clear of the slab is taken out of the cell, and its energy is corrected for the rest of its way by calculating it and the slab apart. The run ends 60 fs after the last atom had 1 eV or was on its way out, or at a limit of time or steps. It goes on for up to 510 fs after the hardest collision while a halogen, or a projectile heavier than He, is driven in and most of the energy is potential, since it may then rebound. If a bond has changed, an atom other than H is over 2 Å from its place, or the slab has gained or lost an atom, it's then relaxed with its back held, which is a sudden quench.", "surface": "The slab was cut from the bulk crystal, with two sheets of tetrahedra. Its lowest layers are held at the bulk's places, and their cut bonds are capped with H. Its top was annealed with the learned potential PET-MAD-S 1.6, and r²SCAN+rVV10 then chose among several forms. The cell is Si₃₂C₈O₆₄H₃₂, over 163 Å², and 10.1 Å thick. Here only 40 atoms count as its back, and the rest are free.", "known_errors": "This is one trajectory, and no yield or mean. The first collision changes smoothly with the aim and the energy, but what leaves and what damage stays can change wholly with a shift of a few tenths of an Å, as a real surface's vibrations would bring. The surface is undamaged, where one under a plasma is soon disordered. The electrons stay in their ground state, so an ion's neutralisation energy and any heating of the electrons are left out. Along the part of its path that lies no more than 1 Å outside the slab, Lindhard and Scharff's formula puts the projectile's loss to them at 1.8 eV (7% of its energy), which is only a rough guide for so slow an atom, and ignores the slab's gap, which should lessen it. The usual cells' sizes and frictions were tested with the learned potential NEP89 and a ZBL repulsion, on 780 impacts of Ar at 25 to 75 eV on 13 surfaces, against cells of about 800 to 1,500 atoms, which for the amorphous ones were wider but no deeper. The projectile's fate was the same in 97%, and the energy that it kept differed by a mean 0.4% of the impact's. Where either cell lost an atom off its top, both lost as many in about 70%. The counts of broken bonds differed by 28% of their mean. This sort of impact hasn't been checked against measurements.", "doubts": ["Some of these results are doubtful; see the notes after them."], "depths": "Depths count down from the host's top, which is the highest atom of its own elements in the slab at rest, outside any loose molecule, and are negative above that. Bonds are judged by distance.", "first_atoms_near_the_line_of_flight_in_r²SCAN": [{"atom": "H", "depth_Å": -1.86, "off_the_line_by_Å": 1.24, "bonded_to": "1 C", "its_shortest_bond_Å": 1.1, "Bader_charge_e": 0.08}, {"atom": "C", "depth_Å": -0.85, "off_the_line_by_Å": 1.33, "bonded_to": "1 O and 3 H", "its_shortest_bond_Å": 1.1, "Bader_charge_e": 0.33}, {"atom": "H", "depth_Å": -0.87, "off_the_line_by_Å": 1.63, "bonded_to": "1 C", "its_shortest_bond_Å": 1.1, "Bader_charge_e": 0.08}, {"atom": "O", "depth_Å": 0.0, "off_the_line_by_Å": 0.71, "bonded_to": "1 Si and 1 C", "its_shortest_bond_Å": 1.42, "Bader_charge_e": -1.38}], "outcome_in_r²SCAN": "The Ar is reflected, and keeps 1.93 eV (7.7% of its energy). Nothing else leaves within 318 fs. Once relaxed, atoms of the slab that have moved by over 1 Å: 4 C and 19 H (the deepest began 0.5 Å above the host's top), of which 7 took a like atom's place (7 with no change of bonds, as when a group turns). The furthest move is 3.13 Å. Bonds between its remaining atoms that are broken: none. New ones: none.", "the_trajectory_in_r²SCAN": {"fs": 318, "steps": 282, "the_projectile's_greatest_depth_Å": 0.76, "its_closest_approaches_Å": {"C": 2.06, "H": 1.8, "O": 1.75, "Si": 2.37}, "what_came_clear": [{"what": "Ar", "through": "the top", "clear_after_fs": 259, "kinetic_energy_far_away_eV": 1.93, "degrees_from_the_normal": 10, "turned_by_degrees": 170, "cost_of_the_rest_of_its_way_when_taken_out_eV": 0.01}], "greatest_kinetic_energy_of_one_of_the_slab's_atoms_eV": {"Si": {"in_the_trajectory": 1.95, "from_a_head-on_collision_of_two_free_atoms": 24.24}, "O": {"in_the_trajectory": 6.69, "from_a_head-on_collision_of_two_free_atoms": 20.42}, "C": {"in_the_trajectory": 3.13, "from_a_head-on_collision_of_two_free_atoms": 17.77}, "H": {"in_the_trajectory": 1.09, "from_a_head-on_collision_of_two_free_atoms": 2.4}}, "where_the_energy_is_at_the_end_eV": {"the_motion_of_all_that_left": 1.93, "the_motion_of_all_that_stayed": 6.62, "potential_energy": 6.37, "taken_up_by_friction": 11.2, "lost_by_the_total's_error": -1.11}, "some_steps": {"columns": ["fs", "the projectile's depth, Å", "its kinetic energy, eV", "its nearest atom, Å", "the slab's kinetic energy, eV", "the potential energy, eV"], "rows": [[1.2, -4.58, 25.01, "H 2.99", 0.0, -0.01], [7.1, -3.93, 24.93, "H 2.42", 0.0, 0.06], [13.0, -3.28, 24.4, "H 1.95", 0.04, 0.55], [19.0, -2.65, 22.6, "H 1.81", 0.58, 1.79], [25.2, -2.03, 19.37, "H 1.98", 2.23, 3.35], [33.0, -1.36, 12.45, "O 1.75", 5.53, 6.96], [42.2, -0.82, 9.5, "O 2.25", 10.31, 5.1], [72.1, 0.29, 7.4, "H 2.31", 6.2, 11.26], [111.7, 0.69, 2.23, "O 2.34", 9.9, 11.96], [189.6, -1.33, 1.96, "H 2.84", 9.45, 9.25], [250.0, -3.16, 1.94, "H 3.28", 7.95, 7.99], [290.1, null, null, null, 7.77, 6.37]]}}, "the_hardest_collision": {"about": "The step with the greatest force on the projectile, before anything had left. Its potential energy counts from the slab at rest and the projectile far away, and is a single point in each method on r²SCAN's structures.", "fs": 33.0, "depth_Å": -1.36, "nearest_atom": "O", "distance_Å": 1.75, "r²SCAN_force_eV_per_Å": 19.3, "the_projectile's_kinetic_energy_eV": 12.45, "potential_energy_eV": {"r²SCAN": 6.96, "r²SCAN+rVV10": 6.81, "PBEsol": 6.54, "RPBE": 7.43}, "the_methods'_spread": "0.89 eV, which is 4% of the impact's energy", "potential_energy_in_tests_eV": {"r²SCAN with more k-points": 6.96}}, "afterwards": {"about": "The slab was relaxed in r²SCAN to forces of 0.05 eV/Å, which can leave a few tenths of an eV of strain. The lasting energy is that of this slab, and of each atom or group that was taken out, relaxed and at rest, over the untouched slab's and the free projectile's. The other methods' are single points on r²SCAN's structures.", "lasting_energy_eV (negative is downhill)": {"r²SCAN": 0.29, "r²SCAN+rVV10": 0.29, "PBEsol": 0.29, "RPBE": 0.42}, "methods_on_its_sign": "they agree", "starting_places_with_no_like_atom_within_1_Å": "4 C and 12 H", "the_furthest_moves_of_over_1_Å": ["H from -2.91 0.96 0.52 to -5.02 3.06 1.47", "H from 0.16 -1.23 1.86 to -1.81 0.89 0.66", "H from 0.82 -2.21 0.52 to -1.33 -0.38 1.83", "H from 5.24 -3.78 0.88 to 2.26 -4.40 1.47", "H from 1.04 -5.66 0.63 to 0.36 -2.89 0.26", "H from 3.89 -4.40 1.86 to 2.39 -5.35 -0.04", "H from 0.08 -4.48 1.56 to -1.40 -3.03 0.01", "H from 1.51 -0.61 0.87 to -0.22 0.98 1.50", "H from -0.72 -5.92 0.88 to -0.63 -3.78 1.44", "C from 0.58 -1.20 0.85 to -0.96 0.30 1.05"]}, "starting_structure": {"about": "36 atoms at and beneath the first contact, relaxed in r²SCAN. All places are in Cartesian Å, with x and y from the aim, and z from the host's top. The line of flight crosses x = y = 0 at z = -1.49.", "cell": [[12.857, 0.0, 0.0], [-2.052, 12.692, 0.0], [0.0, 0.0, 24.1]], "r²SCAN_gap_on_these_k-points_eV": 6.24, "atoms": ["H 0.16 -1.23 1.86", "H -3.57 1.94 1.86", "H -3.65 -1.30 1.56", "H 0.08 -4.48 1.56", "H 1.51 -0.61 0.87", "H -2.22 2.57 0.88", "H 4.68 0.42 0.88", "H 0.94 3.61 0.86", "C 0.58 -1.20 0.85", "C -3.14 1.98 0.85", "C -3.67 -1.99 0.71", "C 1.73 4.36 0.70", "H -2.70 -2.49 0.63", "H 2.70 3.86 0.63", "H 0.82 -2.21 0.52", "H -2.91 0.96 0.52", "O -0.38 -0.59 0.00", "O -4.11 2.58 0.00", "O -3.94 -1.22 -0.46", "O -0.21 -4.40 -0.46", "O 1.21 0.93 -1.46", "Si -0.09 -0.03 -1.49", "O -1.40 0.81 -1.92", "O 2.32 -2.36 -1.92", "Si -3.97 -1.79 -1.98", "O 2.36 3.23 -2.10", "O -3.04 -3.12 -2.10", "O -0.07 4.16 -2.47", "O 3.66 0.98 -2.48", "Si 2.19 1.67 -2.52", "O 0.10 -1.21 -2.59", "O 0.33 -3.81 -2.94", "O -3.40 -0.64 -2.95", "Si 1.11 -2.40 -2.99", "Si -2.62 0.77 -2.99", "O 1.53 1.52 -3.99"]}, "notes_on_the_results": {"doubts": ["The total energy rose by up to 1.11 eV (4% of the impact's energy)."]}, "run_times": ["r²SCAN relaxation in VASP (136 atoms): 2,363 s on 32 vCPUs (Intel Xeon).", "single points of a free atom or molecule in VASP, in several spin states (r²SCAN) (1 atoms): 32 s on 16 vCPUs (AMD EPYC).", "a leg of a r²SCAN trajectory in VASP, 2 runs (137 atoms): 4,044 to 7,237 s each on 32 vCPUs (AMD EPYC).", "r²SCAN relaxation in VASP, after an impact, 2 runs (136 atoms): 477 to 2,946 s each on 32 vCPUs (AMD EPYC).", "single points in VASP (r²SCAN, r²SCAN+rVV10, PBEsol, RPBE), 3 runs (136 to 137 atoms): 239 to 294 s each on 32 vCPUs (AMD EPYC, Intel Xeon).", "single points of a free atom or molecule in VASP, in several spin states (r²SCAN, r²SCAN+rVV10, PBEsol, RPBE) (1 atoms): 54 s on 16 vCPUs (AMD EPYC).", "r²SCAN single point in VASP, with Bader's charges by critic2 (136 atoms): 143 s on 32 vCPUs (AMD EPYC).", "single point in VASP (r²SCAN), 2 runs (136 to 137 atoms): 278 to 667 s each on 32 vCPUs (AMD EPYC)."]}